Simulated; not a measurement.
{"series": "Adsorption of the hydrides of Si, P, S and Cl on W(110), with half a layer of O in threefold hollows (2×1), beyond DFT", "what_changes": "the element", "about": "These values are gathered from the members' own records, and the series may have further members that aren't given here. A pair of members is compared in the methods that have both. The methods disagree on it if two put it in opposite orders, each by more than any stated margin, and it's otherwise too close to tell if one is within that margin. Signs are counted likewise. A percentage is null where the mean size is within the margin. Agreement between methods doesn't show that they're right.", "quantities": [{"quantity": "adsorption energy, in eV", "methods_and_checks": ["Plane-wave PAW DFT, with one adsorbate in a periodic slab's cell. A learned potential proposed the poses, r²SCAN+rVV10 relaxed the best, and the other functionals took its lowest structure, which they relaxed again on metals and left as it was elsewhere, so another form may be lower in them. Each value is for the lowest structure found in which the adsorbate stays whole, counted from the clean slab and the free adsorbate, and is negative for binding. A member that reacted in every start, or in effect in its lowest structure, is missing. Reactions weren't searched for and no barrier was calculated, so a member with no remark on a lower product may be only metastable too. Members can also differ in their cell, as each one's coverage shows, and unlike surfaces in their slab's thickness and in how fully they're ended. The methods beyond DFT are single points on r²SCAN+rVV10's structures. The RPA takes the whole slab and PBEsol's orbitals, and rSE adds renormalised single excitations. A CCSD(T)-corrected value is RPA+rSE's on the slab, or failing that r²SCAN+rVV10's, plus CCSD(T)'s difference from it on a capped cluster."], "members": [{"member": "H2S", "note": "0.9 per nm²; S bonded to the surface's W at 2.57 Å; the search also met a lower product of a reaction, at -2.11 eV in r²SCAN+rVV10; in r²SCAN+rVV10 its class is unchecked against measurements; in RPA its class is unchecked against measurements", "RPA": -0.6, "r²SCAN+rVV10": -0.76, "rev-vdW-DF2": -0.71, "vdW-DF2": -0.41, "RPBE": -0.13}, {"member": "HCl", "note": "0.9 per nm²; Cl partly bonded to the surface's W at 3.22 Å, hydrogen-bonded; the search also met a lower product of a reaction, at -2.22 eV in r²SCAN+rVV10; in r²SCAN+rVV10 its class is unchecked against measurements; in RPA its class is unchecked against measurements", "RPA": -0.2, "r²SCAN+rVV10": -0.35, "rev-vdW-DF2": -0.29, "vdW-DF2": -0.26}], "agreement": {"margin": 0.05, "all methods": {"on_each_member's_sign": {"agree": 2, "disagree": 0}, "on_each_pair's_order": {"agree": 1, "disagree": 0}}, "r²SCAN+rVV10 against RPA": {"on_each_member's_sign": {"agree": 2, "disagree": 0}, "on_each_pair's_order": {"agree": 1, "disagree": 0}, "mean_difference": -0.155, "mean_absolute_difference_as_percent_of_the_mean_size": 38.8, "mean_absolute_difference_in_changes_between_members_as_percent_of_their_mean_size": 2.5}, "rev-vdW-DF2 against RPA": {"on_each_member's_sign": {"agree": 2, "disagree": 0}, "on_each_pair's_order": {"agree": 1, "disagree": 0}, "mean_difference": -0.1, "mean_absolute_difference_as_percent_of_the_mean_size": 25.0, "mean_absolute_difference_in_changes_between_members_as_percent_of_their_mean_size": 5.0}, "vdW-DF2 against RPA": {"on_each_member's_sign": {"agree": 2, "disagree": 0}, "on_each_pair's_order": {"agree": 1, "disagree": 0}, "mean_difference": 0.065, "mean_absolute_difference_as_percent_of_the_mean_size": 31.2, "mean_absolute_difference_in_changes_between_members_as_percent_of_their_mean_size": 62.5}}}]}